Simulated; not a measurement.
{"series": "Thermal ALD from Co(Me-amd)2 and SiH4", "what_changes": "the film or its face", "about": "These values are gathered from the members' own records, and the series may have further members that aren't given here. A pair of members is compared in the methods that have both. The methods disagree on it if two put it in opposite orders, each by more than any stated margin, and it's otherwise too close to tell if one is within that margin. Signs are counted likewise. A percentage is null where the mean size is within the margin. Agreement between methods doesn't show that they're right.", "quantities": [{"quantity": "the lowest temperature at which the precursor by itself goes on depositing its metal, or a carbide, nitride, oxide or phosphide of it, in K", "methods_and_checks": ["Our own mean-field simulations of thermal ALD on one face of the film, every 25 °C from 50 to 650 °C, with rate constants from plane-wave DFT: rev-vdW-DF2's structures and vibrations, and each functional's single points. Doses are 10 Pa of the precursor for 2 s and 100 Pa of each co-reactant for 10 s. optB88-vdW is close kin to rev-vdW-DF2, and RPBE has no dispersion, which can give a molecule a false barrier to landing. The model has only the film's own surface and buries free carbon only where a quantity says so, so it can miss the decomposition that ends a real window. It assumes that by-products never return, so that an uphill cycle can run, that a dose of Si or B limits itself, and that just one layer of a compound film can react in a cycle, and mixes freely. It also assumes that H and a co-reactant's own species don't crowd the precursor's, though in DFT's layers they do. Many windows rest on that, so a note gives rev-vdW-DF2's value with shared crowding where it differs. Each cycle has its own list of steps, whose choice can change a carbon-bearing precursor's growth hundreds of times, and decide whether there is any. A full layer can jam, since a step's products need their whole size in it, which can give a false lack of growth. Growth can be very sensitive to those sizes: making one residue 7% smaller cut one cycle's a hundredfold, and giving fragments that differ only in H their own sizes, in place of one, moved some onsets by over 200 K, in several functionals alike. Growth counts as the film's where it's near its composition, the precursor doesn't go on depositing with its residues, and no one foreign solid stays favoured, with over one atom a nm² of its foreign elements on the face, through all the doses (in unlimited growth, the precursor's) of the last cycle, or of most of the last ones where they swing. One usually is after some dose, so a real film may be impure. Growth doesn't count as self-limited where a longer dose of the precursor, or of a co-reactant with Al or Zn, was found to raise the deposit steeply, to several layers. All four functionals put every checked deposition from a halide, a carbonyl or RuO4 too far uphill, by about half of its enthalpy's mean size, so a lack of growth, or etching, may be false even where they agree. This model missed our pass mark against published processes (70% of each outcome right, and temperatures within 50 K, better than guessing their median and 75% in order). So did an earlier version, whose cases guided its changes. It ran at its own doses, on flat faces, and is fitted to no case, but wasn't built blind to any. Growth counted, self-limited or not, at any temperature that the paper tried, unless one foreign solid stayed favoured. The figures are rev-vdW-DF2's. Its new cases are too few for a pass. Of 6 processes that grew the metal, it grew it in 3, but all of those are just old cases with one more dose. In 6 that grew an oxide or a nitride, it grew no metal, but nothing else either. For 7 precursors, its temperatures of decomposition were a mean 219 K from the published ones (42% of the absolute temperature; +162 K with its sign), or 120 K (23%; +40 K) if their carbon can become graphite, against 85 K for guessing their median. Many of the published ones are only upper bounds, and one is disputed. On the old cases, which are no test of the changes, it grew the metal in 19 of the 24 that did (RPBE in 4, and rev-vdW-DF2 in 2 if every adsorbate crowds every other), and wrongly in 3 of the 11 that didn't. It was off by 78 K (16%; +58 K) in 18 lowest reported temperatures of growth, against 47 K for guessing, and by 267 K (50%; +255 K) in 8 of decomposition, or 126 K (24%; +37 K) with graphite, against 86 K. Temperatures outside 50 to 650 °C count as those ends, and without graphite 9 of the 15 precursors didn't decompose below 650 °C. Most of the processes that grew the metal burn the ligands of Ru, Rh or Ir, and none confirms the model's growth from a chloride, or of a silicide or an aluminide. The model also missed our pass mark on published processes for Co, Cu, Ni, Pt, W and four nitrides, with no silicide or aluminide among them. They were listed beforehand, but the model was then changed after runs on closely related cycles, and a few weren't calculated. In rev-vdW-DF2 it grew the metal in 13 of 15 that did (7 if every adsorbate crowds every other, and 4 in RPBE), though two of those were only a Cu precursor's own decomposition. The count stayed at 13 until more of nitrogen's steps were added, which made it 14, but that came after these results had been seen, so the gain is no test. It grew the metal in just 2 of 12 more that had been set aside as poorer tests. It grew a conducting nitride in 2 of 10 that did, and only from 450 °C. Of 28 that gave an oxide, another nitride or nothing, it wrongly grew the conductor in 11 (4 with that crowding), and nothing in 14. With O₂ or O₃ as the only co-reactant, all 12 processes of Co, Cu, Ni and W really gave oxides, but it gave the metal in 7. It was off by a mean 122 K (23% of the absolute temperature; +89 K with its sign) in 11 lowest reported temperatures of growth, most of all on the nitrides, against 79 K for guessing their median. In 11 temperatures of decomposition, many only bounds and none on Cu or Ni, it was off by 264 K (51%; +264 K), or 135 K (26%; +84 K) with graphite, against 66 K. Those figures count as 650 °C the 2 that didn't grow below that, and the 7 that didn't decompose (1 with graphite)."], "members": [{"member": "Co(0001)", "note": "No temperature can be given in rev-vdW-DF2, r²SCAN+rVV10, optB88-vdW and RPBE. The precursor's carbon has no sink in the model's main runs, so any that stays shuts the face, and limits the growth by assumption. A lack of deposition by the precursor alone, or a window's upper end, is therefore no sign that it's stable. In the other limit, if its carbon can also become graphite with no barrier, which may be too easy, the precursor alone first goes on depositing at 250 °C in rev-vdW-DF2. Only bare C atoms and chains become graphite, so any other fragments can jam the face, and delay that by over 100 K. Each functional takes free Co(Me-amd)2 at its own lowest spin, with 1 unpaired electron in rev-vdW-DF2, but 3 in r²SCAN+rVV10. On the face they all began from rev-vdW-DF2's spin, so one that favours another may bind it too weakly, by up to several tenths of an eV. Near or below the simulated amounts of C*, DFT's layers rebuild the face or react, so their saturation is unsure, and a real face may go on reacting."}, {"member": "CoSi(100)", "note": "Perhaps lower in rev-vdW-DF2, optB88-vdW and RPBE. With shared crowding, 348 K. Any metal from the precursor by itself grows at this compound face's rates, though it would soon cover the face, so such growth may be false. As the precursor lands, a ligand already lets go of much of its hold on the metal, so its binding includes that, and its first barriers aren't those of the whole molecule. Whether a search finds such a form is partly chance, and can make similar precursors' binding differ by over 2 eV. The precursor's carbon has no sink in the model's main runs, so any that stays shuts the face, and limits the growth by assumption. A lack of deposition by the precursor alone, or a window's upper end, is therefore no sign that it's stable. In the other limit, if its carbon can also become graphite with no barrier, which may be too easy, the precursor alone first goes on depositing at 50 °C in rev-vdW-DF2. Only bare C atoms and chains become graphite, so any other fragments can jam the face, and delay that by over 100 K. Each functional takes free Co(Me-amd)2 at its own lowest spin, with 1 unpaired electron in rev-vdW-DF2, but 3 in r²SCAN+rVV10. On the face they all began from rev-vdW-DF2's spin, so one that favours another may bind it too weakly, by up to several tenths of an eV.", "rev-vdW-DF2": 323.0, "r²SCAN+rVV10": 423.0, "optB88-vdW": 323.0, "RPBE": 323.0}, {"member": "CoSi₂(110)", "note": "No temperature can be given in rev-vdW-DF2, r²SCAN+rVV10, optB88-vdW and RPBE. The precursor's carbon has no sink in the model's main runs, so any that stays shuts the face, and limits the growth by assumption. A lack of deposition by the precursor alone, or a window's upper end, is therefore no sign that it's stable. In the other limit, if its carbon can also become graphite with no barrier, which may be too easy, the precursor alone first goes on depositing at 350 °C in rev-vdW-DF2. Only bare C atoms and chains become graphite, so any other fragments can jam the face, and delay that by over 100 K. Each functional takes free Co(Me-amd)2 at its own lowest spin, with 1 unpaired electron in rev-vdW-DF2, but 3 in r²SCAN+rVV10. On the face they all began from rev-vdW-DF2's spin, so one that favours another may bind it too weakly, by up to several tenths of an eV."}, {"member": "CoSi₂(111)", "note": "With shared crowding, 573 K. Any metal from the precursor by itself grows at this compound face's rates, though it would soon cover the face, so such growth may be false. As the precursor lands, a ligand already lets go of much of its hold on the metal, so its binding includes that, and its first barriers aren't those of the whole molecule. Whether a search finds such a form is partly chance, and can make similar precursors' binding differ by over 2 eV. The precursor's carbon has no sink in the model's main runs, so any that stays shuts the face, and limits the growth by assumption. A lack of deposition by the precursor alone, or a window's upper end, is therefore no sign that it's stable. In the other limit, if its carbon can also become graphite with no barrier, which may be too easy, the precursor alone first goes on depositing at 250 °C in rev-vdW-DF2. Only bare C atoms and chains become graphite, so any other fragments can jam the face, and delay that by over 100 K. Each functional takes free Co(Me-amd)2 at its own lowest spin, with 1 unpaired electron in rev-vdW-DF2, but 3 in r²SCAN+rVV10. On the face they all began from rev-vdW-DF2's spin, so one that favours another may bind it too weakly, by up to several tenths of an eV.", "rev-vdW-DF2": 523.0, "r²SCAN+rVV10": 448.0, "optB88-vdW": 548.0, "RPBE": 748.0}], "agreement": {"margin": 25.0, "all methods but RPBE": {"on_each_member's_sign": {"agree": 2, "disagree": 0}, "on_each_pair's_order": {"agree": 0, "disagree": 0, "too_close_to_tell": 1}}, "all methods": {"on_each_member's_sign": {"agree": 2, "disagree": 0}, "on_each_pair's_order": {"agree": 0, "disagree": 0, "too_close_to_tell": 1}}, "r²SCAN+rVV10 against rev-vdW-DF2": {"on_each_member's_sign": {"agree": 2, "disagree": 0}, "on_each_pair's_order": {"agree": 0, "disagree": 0, "too_close_to_tell": 1}, "mean_difference": 12.5, "mean_absolute_difference_as_percent_of_the_mean_size": 20.7, "mean_absolute_difference_in_changes_between_members_as_percent_of_their_mean_size": 87.5}, "optB88-vdW against rev-vdW-DF2": {"on_each_member's_sign": {"agree": 2, "disagree": 0}, "on_each_pair's_order": {"agree": 1, "disagree": 0}, "mean_difference": 12.5, "mean_absolute_difference_as_percent_of_the_mean_size": 3.0, "mean_absolute_difference_in_changes_between_members_as_percent_of_their_mean_size": 12.5}, "RPBE against rev-vdW-DF2": {"on_each_member's_sign": {"agree": 2, "disagree": 0}, "on_each_pair's_order": {"agree": 1, "disagree": 0}, "mean_difference": 112.0, "mean_absolute_difference_as_percent_of_the_mean_size": 26.6, "mean_absolute_difference_in_changes_between_members_as_percent_of_their_mean_size": 112.5}}}, {"quantity": "the lowest temperature at which one dose of the precursor by itself leaves a C atom a nm² in broken ligands, in K", "methods_and_checks": ["Our own mean-field simulations of thermal ALD on one face of the film, every 25 °C from 50 to 650 °C, with rate constants from plane-wave DFT: rev-vdW-DF2's structures and vibrations, and each functional's single points. Doses are 10 Pa of the precursor for 2 s and 100 Pa of each co-reactant for 10 s. optB88-vdW is close kin to rev-vdW-DF2, and RPBE has no dispersion, which can give a molecule a false barrier to landing. The model has only the film's own surface and buries free carbon only where a quantity says so, so it can miss the decomposition that ends a real window. It assumes that by-products never return, so that an uphill cycle can run, that a dose of Si or B limits itself, and that just one layer of a compound film can react in a cycle, and mixes freely. It also assumes that H and a co-reactant's own species don't crowd the precursor's, though in DFT's layers they do. Many windows rest on that, so a note gives rev-vdW-DF2's value with shared crowding where it differs. Each cycle has its own list of steps, whose choice can change a carbon-bearing precursor's growth hundreds of times, and decide whether there is any. A full layer can jam, since a step's products need their whole size in it, which can give a false lack of growth. Growth can be very sensitive to those sizes: making one residue 7% smaller cut one cycle's a hundredfold, and giving fragments that differ only in H their own sizes, in place of one, moved some onsets by over 200 K, in several functionals alike. Growth counts as the film's where it's near its composition, the precursor doesn't go on depositing with its residues, and no one foreign solid stays favoured, with over one atom a nm² of its foreign elements on the face, through all the doses (in unlimited growth, the precursor's) of the last cycle, or of most of the last ones where they swing. One usually is after some dose, so a real film may be impure. Growth doesn't count as self-limited where a longer dose of the precursor, or of a co-reactant with Al or Zn, was found to raise the deposit steeply, to several layers. All four functionals put every checked deposition from a halide, a carbonyl or RuO4 too far uphill, by about half of its enthalpy's mean size, so a lack of growth, or etching, may be false even where they agree. This model missed our pass mark against published processes (70% of each outcome right, and temperatures within 50 K, better than guessing their median and 75% in order). So did an earlier version, whose cases guided its changes. It ran at its own doses, on flat faces, and is fitted to no case, but wasn't built blind to any. Growth counted, self-limited or not, at any temperature that the paper tried, unless one foreign solid stayed favoured. The figures are rev-vdW-DF2's. Its new cases are too few for a pass. Of 6 processes that grew the metal, it grew it in 3, but all of those are just old cases with one more dose. In 6 that grew an oxide or a nitride, it grew no metal, but nothing else either. For 7 precursors, its temperatures of decomposition were a mean 219 K from the published ones (42% of the absolute temperature; +162 K with its sign), or 120 K (23%; +40 K) if their carbon can become graphite, against 85 K for guessing their median. Many of the published ones are only upper bounds, and one is disputed. On the old cases, which are no test of the changes, it grew the metal in 19 of the 24 that did (RPBE in 4, and rev-vdW-DF2 in 2 if every adsorbate crowds every other), and wrongly in 3 of the 11 that didn't. It was off by 78 K (16%; +58 K) in 18 lowest reported temperatures of growth, against 47 K for guessing, and by 267 K (50%; +255 K) in 8 of decomposition, or 126 K (24%; +37 K) with graphite, against 86 K. Temperatures outside 50 to 650 °C count as those ends, and without graphite 9 of the 15 precursors didn't decompose below 650 °C. Most of the processes that grew the metal burn the ligands of Ru, Rh or Ir, and none confirms the model's growth from a chloride, or of a silicide or an aluminide. The model also missed our pass mark on published processes for Co, Cu, Ni, Pt, W and four nitrides, with no silicide or aluminide among them. They were listed beforehand, but the model was then changed after runs on closely related cycles, and a few weren't calculated. In rev-vdW-DF2 it grew the metal in 13 of 15 that did (7 if every adsorbate crowds every other, and 4 in RPBE), though two of those were only a Cu precursor's own decomposition. The count stayed at 13 until more of nitrogen's steps were added, which made it 14, but that came after these results had been seen, so the gain is no test. It grew the metal in just 2 of 12 more that had been set aside as poorer tests. It grew a conducting nitride in 2 of 10 that did, and only from 450 °C. Of 28 that gave an oxide, another nitride or nothing, it wrongly grew the conductor in 11 (4 with that crowding), and nothing in 14. With O₂ or O₃ as the only co-reactant, all 12 processes of Co, Cu, Ni and W really gave oxides, but it gave the metal in 7. It was off by a mean 122 K (23% of the absolute temperature; +89 K with its sign) in 11 lowest reported temperatures of growth, most of all on the nitrides, against 79 K for guessing their median. In 11 temperatures of decomposition, many only bounds and none on Cu or Ni, it was off by 264 K (51%; +264 K), or 135 K (26%; +84 K) with graphite, against 66 K. Those figures count as 650 °C the 2 that didn't grow below that, and the 7 that didn't decompose (1 with graphite)."], "members": [{"member": "Co(0001)", "note": "None up to 923 K in RPBE. Perhaps lower in rev-vdW-DF2, r²SCAN+rVV10 and optB88-vdW. The precursor's carbon has no sink in the model's main runs, so any that stays shuts the face, and limits the growth by assumption. A lack of deposition by the precursor alone, or a window's upper end, is therefore no sign that it's stable. In the other limit, if its carbon can also become graphite with no barrier, which may be too easy, the precursor alone first goes on depositing at 250 °C in rev-vdW-DF2. Only bare C atoms and chains become graphite, so any other fragments can jam the face, and delay that by over 100 K. Each functional takes free Co(Me-amd)2 at its own lowest spin, with 1 unpaired electron in rev-vdW-DF2, but 3 in r²SCAN+rVV10. On the face they all began from rev-vdW-DF2's spin, so one that favours another may bind it too weakly, by up to several tenths of an eV. Near or below the simulated amounts of C*, DFT's layers rebuild the face or react, so their saturation is unsure, and a real face may go on reacting.", "rev-vdW-DF2": 323.0, "r²SCAN+rVV10": 323.0, "optB88-vdW": 323.0}, {"member": "CoSi(100)", "note": "Perhaps lower in rev-vdW-DF2, r²SCAN+rVV10 and optB88-vdW. Any metal from the precursor by itself grows at this compound face's rates, though it would soon cover the face, so such growth may be false. As the precursor lands, a ligand already lets go of much of its hold on the metal, so its binding includes that, and its first barriers aren't those of the whole molecule. Whether a search finds such a form is partly chance, and can make similar precursors' binding differ by over 2 eV. The precursor's carbon has no sink in the model's main runs, so any that stays shuts the face, and limits the growth by assumption. A lack of deposition by the precursor alone, or a window's upper end, is therefore no sign that it's stable. In the other limit, if its carbon can also become graphite with no barrier, which may be too easy, the precursor alone first goes on depositing at 50 °C in rev-vdW-DF2. Only bare C atoms and chains become graphite, so any other fragments can jam the face, and delay that by over 100 K. Each functional takes free Co(Me-amd)2 at its own lowest spin, with 1 unpaired electron in rev-vdW-DF2, but 3 in r²SCAN+rVV10. On the face they all began from rev-vdW-DF2's spin, so one that favours another may bind it too weakly, by up to several tenths of an eV.", "rev-vdW-DF2": 323.0, "r²SCAN+rVV10": 323.0, "optB88-vdW": 323.0, "RPBE": 348.0}, {"member": "CoSi₂(110)", "note": "None up to 923 K in RPBE. Perhaps lower in rev-vdW-DF2, r²SCAN+rVV10 and optB88-vdW. The precursor's carbon has no sink in the model's main runs, so any that stays shuts the face, and limits the growth by assumption. A lack of deposition by the precursor alone, or a window's upper end, is therefore no sign that it's stable. In the other limit, if its carbon can also become graphite with no barrier, which may be too easy, the precursor alone first goes on depositing at 350 °C in rev-vdW-DF2. Only bare C atoms and chains become graphite, so any other fragments can jam the face, and delay that by over 100 K. Each functional takes free Co(Me-amd)2 at its own lowest spin, with 1 unpaired electron in rev-vdW-DF2, but 3 in r²SCAN+rVV10. On the face they all began from rev-vdW-DF2's spin, so one that favours another may bind it too weakly, by up to several tenths of an eV.", "rev-vdW-DF2": 323.0, "r²SCAN+rVV10": 323.0, "optB88-vdW": 323.0}, {"member": "CoSi₂(111)", "note": "Perhaps lower in rev-vdW-DF2, r²SCAN+rVV10, optB88-vdW and RPBE. With shared crowding, 398 K. Any metal from the precursor by itself grows at this compound face's rates, though it would soon cover the face, so such growth may be false. As the precursor lands, a ligand already lets go of much of its hold on the metal, so its binding includes that, and its first barriers aren't those of the whole molecule. Whether a search finds such a form is partly chance, and can make similar precursors' binding differ by over 2 eV. The precursor's carbon has no sink in the model's main runs, so any that stays shuts the face, and limits the growth by assumption. A lack of deposition by the precursor alone, or a window's upper end, is therefore no sign that it's stable. In the other limit, if its carbon can also become graphite with no barrier, which may be too easy, the precursor alone first goes on depositing at 250 °C in rev-vdW-DF2. Only bare C atoms and chains become graphite, so any other fragments can jam the face, and delay that by over 100 K. Each functional takes free Co(Me-amd)2 at its own lowest spin, with 1 unpaired electron in rev-vdW-DF2, but 3 in r²SCAN+rVV10. On the face they all began from rev-vdW-DF2's spin, so one that favours another may bind it too weakly, by up to several tenths of an eV.", "rev-vdW-DF2": 323.0, "r²SCAN+rVV10": 323.0, "optB88-vdW": 323.0, "RPBE": 323.0}], "agreement": {"margin": 25.0, "all methods but RPBE": {"on_each_member's_sign": {"agree": 4, "disagree": 0}, "on_each_pair's_order": {"agree": 0, "disagree": 0, "too_close_to_tell": 6}}, "all methods": {"on_each_member's_sign": {"agree": 4, "disagree": 0}, "on_each_pair's_order": {"agree": 0, "disagree": 0, "too_close_to_tell": 6}}, "r²SCAN+rVV10 against rev-vdW-DF2": {"on_each_member's_sign": {"agree": 4, "disagree": 0}, "on_each_pair's_order": {"agree": 0, "disagree": 0, "too_close_to_tell": 6}, "mean_difference": 0.0, "mean_absolute_difference_as_percent_of_the_mean_size": 0.0, "mean_absolute_difference_in_changes_between_members_as_percent_of_their_mean_size": null}, "optB88-vdW against rev-vdW-DF2": {"on_each_member's_sign": {"agree": 4, "disagree": 0}, "on_each_pair's_order": {"agree": 0, "disagree": 0, "too_close_to_tell": 6}, "mean_difference": 0.0, "mean_absolute_difference_as_percent_of_the_mean_size": 0.0, "mean_absolute_difference_in_changes_between_members_as_percent_of_their_mean_size": null}, "RPBE against rev-vdW-DF2": {"on_each_member's_sign": {"agree": 2, "disagree": 0}, "on_each_pair's_order": {"agree": 0, "disagree": 0, "too_close_to_tell": 1}, "mean_difference": 12.5, "mean_absolute_difference_as_percent_of_the_mean_size": 3.9, "mean_absolute_difference_in_changes_between_members_as_percent_of_their_mean_size": null}}}, {"quantity": "the lowest temperature at which the precursor by itself goes on depositing if its carbon can also become graphite with no barrier, in K", "methods_and_checks": ["Our own mean-field simulations of thermal ALD on one face of the film, every 25 °C from 50 to 650 °C, with rate constants from plane-wave DFT: rev-vdW-DF2's structures and vibrations, and each functional's single points. Doses are 10 Pa of the precursor for 2 s and 100 Pa of each co-reactant for 10 s. optB88-vdW is close kin to rev-vdW-DF2, and RPBE has no dispersion, which can give a molecule a false barrier to landing. The model has only the film's own surface and buries free carbon only where a quantity says so, so it can miss the decomposition that ends a real window. It assumes that by-products never return, so that an uphill cycle can run, that a dose of Si or B limits itself, and that just one layer of a compound film can react in a cycle, and mixes freely. It also assumes that H and a co-reactant's own species don't crowd the precursor's, though in DFT's layers they do. Many windows rest on that, so a note gives rev-vdW-DF2's value with shared crowding where it differs. Each cycle has its own list of steps, whose choice can change a carbon-bearing precursor's growth hundreds of times, and decide whether there is any. A full layer can jam, since a step's products need their whole size in it, which can give a false lack of growth. Growth can be very sensitive to those sizes: making one residue 7% smaller cut one cycle's a hundredfold, and giving fragments that differ only in H their own sizes, in place of one, moved some onsets by over 200 K, in several functionals alike. Growth counts as the film's where it's near its composition, the precursor doesn't go on depositing with its residues, and no one foreign solid stays favoured, with over one atom a nm² of its foreign elements on the face, through all the doses (in unlimited growth, the precursor's) of the last cycle, or of most of the last ones where they swing. One usually is after some dose, so a real film may be impure. Growth doesn't count as self-limited where a longer dose of the precursor, or of a co-reactant with Al or Zn, was found to raise the deposit steeply, to several layers. All four functionals put every checked deposition from a halide, a carbonyl or RuO4 too far uphill, by about half of its enthalpy's mean size, so a lack of growth, or etching, may be false even where they agree. This model missed our pass mark against published processes (70% of each outcome right, and temperatures within 50 K, better than guessing their median and 75% in order). So did an earlier version, whose cases guided its changes. It ran at its own doses, on flat faces, and is fitted to no case, but wasn't built blind to any. Growth counted, self-limited or not, at any temperature that the paper tried, unless one foreign solid stayed favoured. The figures are rev-vdW-DF2's. Its new cases are too few for a pass. Of 6 processes that grew the metal, it grew it in 3, but all of those are just old cases with one more dose. In 6 that grew an oxide or a nitride, it grew no metal, but nothing else either. For 7 precursors, its temperatures of decomposition were a mean 219 K from the published ones (42% of the absolute temperature; +162 K with its sign), or 120 K (23%; +40 K) if their carbon can become graphite, against 85 K for guessing their median. Many of the published ones are only upper bounds, and one is disputed. On the old cases, which are no test of the changes, it grew the metal in 19 of the 24 that did (RPBE in 4, and rev-vdW-DF2 in 2 if every adsorbate crowds every other), and wrongly in 3 of the 11 that didn't. It was off by 78 K (16%; +58 K) in 18 lowest reported temperatures of growth, against 47 K for guessing, and by 267 K (50%; +255 K) in 8 of decomposition, or 126 K (24%; +37 K) with graphite, against 86 K. Temperatures outside 50 to 650 °C count as those ends, and without graphite 9 of the 15 precursors didn't decompose below 650 °C. Most of the processes that grew the metal burn the ligands of Ru, Rh or Ir, and none confirms the model's growth from a chloride, or of a silicide or an aluminide. The model also missed our pass mark on published processes for Co, Cu, Ni, Pt, W and four nitrides, with no silicide or aluminide among them. They were listed beforehand, but the model was then changed after runs on closely related cycles, and a few weren't calculated. In rev-vdW-DF2 it grew the metal in 13 of 15 that did (7 if every adsorbate crowds every other, and 4 in RPBE), though two of those were only a Cu precursor's own decomposition. The count stayed at 13 until more of nitrogen's steps were added, which made it 14, but that came after these results had been seen, so the gain is no test. It grew the metal in just 2 of 12 more that had been set aside as poorer tests. It grew a conducting nitride in 2 of 10 that did, and only from 450 °C. Of 28 that gave an oxide, another nitride or nothing, it wrongly grew the conductor in 11 (4 with that crowding), and nothing in 14. With O₂ or O₃ as the only co-reactant, all 12 processes of Co, Cu, Ni and W really gave oxides, but it gave the metal in 7. It was off by a mean 122 K (23% of the absolute temperature; +89 K with its sign) in 11 lowest reported temperatures of growth, most of all on the nitrides, against 79 K for guessing their median. In 11 temperatures of decomposition, many only bounds and none on Cu or Ni, it was off by 264 K (51%; +264 K), or 135 K (26%; +84 K) with graphite, against 66 K. Those figures count as 650 °C the 2 that didn't grow below that, and the 7 that didn't decompose (1 with graphite)."], "members": [{"member": "Co(0001)", "note": "No temperature can be given in RPBE. The precursor's carbon has no sink in the model's main runs, so any that stays shuts the face, and limits the growth by assumption. A lack of deposition by the precursor alone, or a window's upper end, is therefore no sign that it's stable. In the other limit, if its carbon can also become graphite with no barrier, which may be too easy, the precursor alone first goes on depositing at 250 °C in rev-vdW-DF2. Only bare C atoms and chains become graphite, so any other fragments can jam the face, and delay that by over 100 K. Each functional takes free Co(Me-amd)2 at its own lowest spin, with 1 unpaired electron in rev-vdW-DF2, but 3 in r²SCAN+rVV10. On the face they all began from rev-vdW-DF2's spin, so one that favours another may bind it too weakly, by up to several tenths of an eV. Near or below the simulated amounts of C*, DFT's layers rebuild the face or react, so their saturation is unsure, and a real face may go on reacting.", "rev-vdW-DF2": 523.0, "r²SCAN+rVV10": 573.0, "optB88-vdW": 548.0}, {"member": "CoSi(100)", "note": "Perhaps lower in rev-vdW-DF2, optB88-vdW and RPBE. With shared crowding, 348 K. Any metal from the precursor by itself grows at this compound face's rates, though it would soon cover the face, so such growth may be false. As the precursor lands, a ligand already lets go of much of its hold on the metal, so its binding includes that, and its first barriers aren't those of the whole molecule. Whether a search finds such a form is partly chance, and can make similar precursors' binding differ by over 2 eV. The precursor's carbon has no sink in the model's main runs, so any that stays shuts the face, and limits the growth by assumption. A lack of deposition by the precursor alone, or a window's upper end, is therefore no sign that it's stable. In the other limit, if its carbon can also become graphite with no barrier, which may be too easy, the precursor alone first goes on depositing at 50 °C in rev-vdW-DF2. Only bare C atoms and chains become graphite, so any other fragments can jam the face, and delay that by over 100 K. Each functional takes free Co(Me-amd)2 at its own lowest spin, with 1 unpaired electron in rev-vdW-DF2, but 3 in r²SCAN+rVV10. On the face they all began from rev-vdW-DF2's spin, so one that favours another may bind it too weakly, by up to several tenths of an eV.", "rev-vdW-DF2": 323.0, "r²SCAN+rVV10": 423.0, "optB88-vdW": 323.0, "RPBE": 323.0}, {"member": "CoSi₂(110)", "note": "No temperature can be given in RPBE. With shared crowding, none. The precursor's carbon has no sink in the model's main runs, so any that stays shuts the face, and limits the growth by assumption. A lack of deposition by the precursor alone, or a window's upper end, is therefore no sign that it's stable. In the other limit, if its carbon can also become graphite with no barrier, which may be too easy, the precursor alone first goes on depositing at 350 °C in rev-vdW-DF2. Only bare C atoms and chains become graphite, so any other fragments can jam the face, and delay that by over 100 K. Each functional takes free Co(Me-amd)2 at its own lowest spin, with 1 unpaired electron in rev-vdW-DF2, but 3 in r²SCAN+rVV10. On the face they all began from rev-vdW-DF2's spin, so one that favours another may bind it too weakly, by up to several tenths of an eV.", "rev-vdW-DF2": 623.0, "r²SCAN+rVV10": 698.0, "optB88-vdW": 598.0}, {"member": "CoSi₂(111)", "note": "With shared crowding, 573 K. Any metal from the precursor by itself grows at this compound face's rates, though it would soon cover the face, so such growth may be false. As the precursor lands, a ligand already lets go of much of its hold on the metal, so its binding includes that, and its first barriers aren't those of the whole molecule. Whether a search finds such a form is partly chance, and can make similar precursors' binding differ by over 2 eV. The precursor's carbon has no sink in the model's main runs, so any that stays shuts the face, and limits the growth by assumption. A lack of deposition by the precursor alone, or a window's upper end, is therefore no sign that it's stable. In the other limit, if its carbon can also become graphite with no barrier, which may be too easy, the precursor alone first goes on depositing at 250 °C in rev-vdW-DF2. Only bare C atoms and chains become graphite, so any other fragments can jam the face, and delay that by over 100 K. Each functional takes free Co(Me-amd)2 at its own lowest spin, with 1 unpaired electron in rev-vdW-DF2, but 3 in r²SCAN+rVV10. On the face they all began from rev-vdW-DF2's spin, so one that favours another may bind it too weakly, by up to several tenths of an eV.", "rev-vdW-DF2": 523.0, "r²SCAN+rVV10": 448.0, "optB88-vdW": 548.0, "RPBE": 748.0}], "agreement": {"margin": 25.0, "all methods but RPBE": {"on_each_member's_sign": {"agree": 4, "disagree": 0}, "on_each_pair's_order": {"agree": 4, "disagree": 0, "too_close_to_tell": 2}}, "all methods": {"on_each_member's_sign": {"agree": 4, "disagree": 0}, "on_each_pair's_order": {"agree": 4, "disagree": 0, "too_close_to_tell": 2}}, "r²SCAN+rVV10 against rev-vdW-DF2": {"on_each_member's_sign": {"agree": 4, "disagree": 0}, "on_each_pair's_order": {"agree": 4, "disagree": 0, "too_close_to_tell": 2}, "mean_difference": 37.5, "mean_absolute_difference_as_percent_of_the_mean_size": 15.1, "mean_absolute_difference_in_changes_between_members_as_percent_of_their_mean_size": 61.1}, "optB88-vdW against rev-vdW-DF2": {"on_each_member's_sign": {"agree": 4, "disagree": 0}, "on_each_pair's_order": {"agree": 5, "disagree": 0, "too_close_to_tell": 1}, "mean_difference": 6.25, "mean_absolute_difference_as_percent_of_the_mean_size": 3.8, "mean_absolute_difference_in_changes_between_members_as_percent_of_their_mean_size": 19.4}, "RPBE against rev-vdW-DF2": {"on_each_member's_sign": {"agree": 2, "disagree": 0}, "on_each_pair's_order": {"agree": 1, "disagree": 0}, "mean_difference": 112.0, "mean_absolute_difference_as_percent_of_the_mean_size": 26.6, "mean_absolute_difference_in_changes_between_members_as_percent_of_their_mean_size": 112.5}}}, {"quantity": "the width of the film's window of self-limited growth up to 400 °C, in K (25 for each temperature in it)", "methods_and_checks": ["Our own mean-field simulations of thermal ALD on one face of the film, every 25 °C from 50 to 650 °C, with rate constants from plane-wave DFT: rev-vdW-DF2's structures and vibrations, and each functional's single points. Doses are 10 Pa of the precursor for 2 s and 100 Pa of each co-reactant for 10 s. optB88-vdW is close kin to rev-vdW-DF2, and RPBE has no dispersion, which can give a molecule a false barrier to landing. The model has only the film's own surface and buries free carbon only where a quantity says so, so it can miss the decomposition that ends a real window. It assumes that by-products never return, so that an uphill cycle can run, that a dose of Si or B limits itself, and that just one layer of a compound film can react in a cycle, and mixes freely. It also assumes that H and a co-reactant's own species don't crowd the precursor's, though in DFT's layers they do. Many windows rest on that, so a note gives rev-vdW-DF2's value with shared crowding where it differs. Each cycle has its own list of steps, whose choice can change a carbon-bearing precursor's growth hundreds of times, and decide whether there is any. A full layer can jam, since a step's products need their whole size in it, which can give a false lack of growth. Growth can be very sensitive to those sizes: making one residue 7% smaller cut one cycle's a hundredfold, and giving fragments that differ only in H their own sizes, in place of one, moved some onsets by over 200 K, in several functionals alike. Growth counts as the film's where it's near its composition, the precursor doesn't go on depositing with its residues, and no one foreign solid stays favoured, with over one atom a nm² of its foreign elements on the face, through all the doses (in unlimited growth, the precursor's) of the last cycle, or of most of the last ones where they swing. One usually is after some dose, so a real film may be impure. Growth doesn't count as self-limited where a longer dose of the precursor, or of a co-reactant with Al or Zn, was found to raise the deposit steeply, to several layers. All four functionals put every checked deposition from a halide, a carbonyl or RuO4 too far uphill, by about half of its enthalpy's mean size, so a lack of growth, or etching, may be false even where they agree. This model missed our pass mark against published processes (70% of each outcome right, and temperatures within 50 K, better than guessing their median and 75% in order). So did an earlier version, whose cases guided its changes. It ran at its own doses, on flat faces, and is fitted to no case, but wasn't built blind to any. Growth counted, self-limited or not, at any temperature that the paper tried, unless one foreign solid stayed favoured. The figures are rev-vdW-DF2's. Its new cases are too few for a pass. Of 6 processes that grew the metal, it grew it in 3, but all of those are just old cases with one more dose. In 6 that grew an oxide or a nitride, it grew no metal, but nothing else either. For 7 precursors, its temperatures of decomposition were a mean 219 K from the published ones (42% of the absolute temperature; +162 K with its sign), or 120 K (23%; +40 K) if their carbon can become graphite, against 85 K for guessing their median. Many of the published ones are only upper bounds, and one is disputed. On the old cases, which are no test of the changes, it grew the metal in 19 of the 24 that did (RPBE in 4, and rev-vdW-DF2 in 2 if every adsorbate crowds every other), and wrongly in 3 of the 11 that didn't. It was off by 78 K (16%; +58 K) in 18 lowest reported temperatures of growth, against 47 K for guessing, and by 267 K (50%; +255 K) in 8 of decomposition, or 126 K (24%; +37 K) with graphite, against 86 K. Temperatures outside 50 to 650 °C count as those ends, and without graphite 9 of the 15 precursors didn't decompose below 650 °C. Most of the processes that grew the metal burn the ligands of Ru, Rh or Ir, and none confirms the model's growth from a chloride, or of a silicide or an aluminide. The model also missed our pass mark on published processes for Co, Cu, Ni, Pt, W and four nitrides, with no silicide or aluminide among them. They were listed beforehand, but the model was then changed after runs on closely related cycles, and a few weren't calculated. In rev-vdW-DF2 it grew the metal in 13 of 15 that did (7 if every adsorbate crowds every other, and 4 in RPBE), though two of those were only a Cu precursor's own decomposition. The count stayed at 13 until more of nitrogen's steps were added, which made it 14, but that came after these results had been seen, so the gain is no test. It grew the metal in just 2 of 12 more that had been set aside as poorer tests. It grew a conducting nitride in 2 of 10 that did, and only from 450 °C. Of 28 that gave an oxide, another nitride or nothing, it wrongly grew the conductor in 11 (4 with that crowding), and nothing in 14. With O₂ or O₃ as the only co-reactant, all 12 processes of Co, Cu, Ni and W really gave oxides, but it gave the metal in 7. It was off by a mean 122 K (23% of the absolute temperature; +89 K with its sign) in 11 lowest reported temperatures of growth, most of all on the nitrides, against 79 K for guessing their median. In 11 temperatures of decomposition, many only bounds and none on Cu or Ni, it was off by 264 K (51%; +264 K), or 135 K (26%; +84 K) with graphite, against 66 K. Those figures count as 650 °C the 2 that didn't grow below that, and the 7 that didn't decompose (1 with graphite)."], "members": [{"member": "Co(0001)", "note": "The precursor's carbon has no sink in the model's main runs, so any that stays shuts the face, and limits the growth by assumption. A lack of deposition by the precursor alone, or a window's upper end, is therefore no sign that it's stable. In the other limit, if its carbon can also become graphite with no barrier, which may be too easy, the precursor alone first goes on depositing at 250 °C in rev-vdW-DF2. Only bare C atoms and chains become graphite, so any other fragments can jam the face, and delay that by over 100 K. Each functional takes free Co(Me-amd)2 at its own lowest spin, with 1 unpaired electron in rev-vdW-DF2, but 3 in r²SCAN+rVV10. On the face they all began from rev-vdW-DF2's spin, so one that favours another may bind it too weakly, by up to several tenths of an eV. Near or below the simulated amounts of C*, DFT's layers rebuild the face or react, so their saturation is unsure, and a real face may go on reacting.", "rev-vdW-DF2": 0.0, "r²SCAN+rVV10": 0.0, "optB88-vdW": 0.0, "RPBE": 0.0}, {"member": "CoSi(100)", "note": "Any metal from the precursor by itself grows at this compound face's rates, though it would soon cover the face, so such growth may be false. As the precursor lands, a ligand already lets go of much of its hold on the metal, so its binding includes that, and its first barriers aren't those of the whole molecule. Whether a search finds such a form is partly chance, and can make similar precursors' binding differ by over 2 eV. The precursor's carbon has no sink in the model's main runs, so any that stays shuts the face, and limits the growth by assumption. A lack of deposition by the precursor alone, or a window's upper end, is therefore no sign that it's stable. In the other limit, if its carbon can also become graphite with no barrier, which may be too easy, the precursor alone first goes on depositing at 50 °C in rev-vdW-DF2. Only bare C atoms and chains become graphite, so any other fragments can jam the face, and delay that by over 100 K. Each functional takes free Co(Me-amd)2 at its own lowest spin, with 1 unpaired electron in rev-vdW-DF2, but 3 in r²SCAN+rVV10. On the face they all began from rev-vdW-DF2's spin, so one that favours another may bind it too weakly, by up to several tenths of an eV. In rev-vdW-DF2 at 150 to 200 °C a dose converts or removes nearly all of the main solid in the one layer within reach, so with a deeper reach it might go on.", "rev-vdW-DF2": 0.0, "r²SCAN+rVV10": 0.0, "optB88-vdW": 0.0, "RPBE": 0.0}, {"member": "CoSi₂(110)", "note": "The precursor's carbon has no sink in the model's main runs, so any that stays shuts the face, and limits the growth by assumption. A lack of deposition by the precursor alone, or a window's upper end, is therefore no sign that it's stable. In the other limit, if its carbon can also become graphite with no barrier, which may be too easy, the precursor alone first goes on depositing at 350 °C in rev-vdW-DF2. Only bare C atoms and chains become graphite, so any other fragments can jam the face, and delay that by over 100 K. Each functional takes free Co(Me-amd)2 at its own lowest spin, with 1 unpaired electron in rev-vdW-DF2, but 3 in r²SCAN+rVV10. On the face they all began from rev-vdW-DF2's spin, so one that favours another may bind it too weakly, by up to several tenths of an eV.", "rev-vdW-DF2": 0.0, "r²SCAN+rVV10": 0.0, "optB88-vdW": 0.0, "RPBE": 0.0}, {"member": "CoSi₂(111)", "note": "With shared crowding, 0 K. At 300 °C rev-vdW-DF2 favours solid C after Co(Me-amd)2, by 1.13 eV an atom. The model keeps such atoms on top, for another dose to remove, so a real film may be less pure, or that solid. Any metal from the precursor by itself grows at this compound face's rates, though it would soon cover the face, so such growth may be false. As the precursor lands, a ligand already lets go of much of its hold on the metal, so its binding includes that, and its first barriers aren't those of the whole molecule. Whether a search finds such a form is partly chance, and can make similar precursors' binding differ by over 2 eV. The precursor's carbon has no sink in the model's main runs, so any that stays shuts the face, and limits the growth by assumption. A lack of deposition by the precursor alone, or a window's upper end, is therefore no sign that it's stable. In the other limit, if its carbon can also become graphite with no barrier, which may be too easy, the precursor alone first goes on depositing at 250 °C in rev-vdW-DF2. Only bare C atoms and chains become graphite, so any other fragments can jam the face, and delay that by over 100 K. Each functional takes free Co(Me-amd)2 at its own lowest spin, with 1 unpaired electron in rev-vdW-DF2, but 3 in r²SCAN+rVV10. On the face they all began from rev-vdW-DF2's spin, so one that favours another may bind it too weakly, by up to several tenths of an eV. In rev-vdW-DF2 at 125 to 400 °C a dose converts or removes nearly all of the main solid in the one layer within reach, so with a deeper reach it might go on.", "rev-vdW-DF2": 50.0, "r²SCAN+rVV10": 25.0, "optB88-vdW": 25.0, "RPBE": 100.0}], "agreement": {"margin": 25.0, "all methods but RPBE": {"on_each_member's_sign": {"agree": 0, "disagree": 0, "too_close_to_tell": 4}, "on_each_pair's_order": {"agree": 0, "disagree": 0, "too_close_to_tell": 6}}, "all methods": {"on_each_member's_sign": {"agree": 0, "disagree": 0, "too_close_to_tell": 4}, "on_each_pair's_order": {"agree": 0, "disagree": 0, "too_close_to_tell": 6}}, "r²SCAN+rVV10 against rev-vdW-DF2": {"on_each_member's_sign": {"agree": 0, "disagree": 0, "too_close_to_tell": 4}, "on_each_pair's_order": {"agree": 0, "disagree": 0, "too_close_to_tell": 6}, "mean_difference": -6.25, "mean_absolute_difference_as_percent_of_the_mean_size": null, "mean_absolute_difference_in_changes_between_members_as_percent_of_their_mean_size": null}, "optB88-vdW against rev-vdW-DF2": {"on_each_member's_sign": {"agree": 0, "disagree": 0, "too_close_to_tell": 4}, "on_each_pair's_order": {"agree": 0, "disagree": 0, "too_close_to_tell": 6}, "mean_difference": -6.25, "mean_absolute_difference_as_percent_of_the_mean_size": null, "mean_absolute_difference_in_changes_between_members_as_percent_of_their_mean_size": null}, "RPBE against rev-vdW-DF2": {"on_each_member's_sign": {"agree": 1, "disagree": 0, "too_close_to_tell": 3}, "on_each_pair's_order": {"agree": 3, "disagree": 0, "too_close_to_tell": 3}, "mean_difference": 12.5, "mean_absolute_difference_as_percent_of_the_mean_size": null, "mean_absolute_difference_in_changes_between_members_as_percent_of_their_mean_size": null}}}]}